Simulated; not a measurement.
{"material": "P4₂/mnm TaO₂(100) on R-3m RbSmS₂(10-14)", "family": "metals on semiconductors and insulators", "design": {"substrate": "RbSmS2", "film": "TaO2", "fit": 1}, "method": "One abrupt interface between two stoichiometric slabs in vacuum, at 0 K, with the film strained to the substrate. Indices are on the axes of each space group's standard setting. Each crystal was relaxed beforehand in r²SCAN+rVV10 in VASP. The learned potential PET-MAD ranked its faces and endings, and with D3 chose the arrangement, and but for magnetic metals and some other magnets set the film's thinning and inner displacements and each slab's far face, which DFT holds as they are. r²SCAN+rVV10 in our DFT code (PAW, 480 eV, dipole correction) relaxed up to 6 Å on each side of the interface, and the same atoms of each slab alone, for up to three pairs of endings. The values are those of the pair with the highest work of separation less the cost of its two cuts, which is the potential's less what the bare slabs gain in DFT. Band edges are those of the unstrained bulk crystals in HSE06, plus any spin–orbit shift from r²SCAN in VASP, lined up by the atoms' potentials in each slab's middle, and followed to the interface along any field there.", "check_against_measurements": {"summary": "The barriers were compared with published measurements on 249 pairs, whatever face was measured and with a pair's two barriers related by its measured gap, and were 0.45 eV off for electrons and 0.53 for holes (root mean square), with the largest misses on wide gaps. Their differences between two substrates under one metal beat predicting none, though for electrons only narrowly without the gaps of over 5 eV, but those between two metals on one substrate didn't: they were 0.44 eV off against 0.38, though 70% of those measured at 0.2 eV or more had the right sign. The works were compared with those of 62 pairs, mostly from liquid drops on ceramics or glass and then raised by 28% (the median by which the solid metals' calculated surface energies exceed their liquids' measured surface tensions), and were 0.76 J/m² too high on average, most of all on nitrides, SiC and diamond, and their differences were worse than predicting none (1.04 against 0.54 J/m²). The dipole is unchecked. Where two metals' barriers were calculated to differ by 0.65 eV or more, the measured difference was typically a third of that, so a ranking of metals is the calculation's, and may not hold in real contacts. The 25 electron barriers that were calculated at 0.6 eV or less, with 1.5 eV or more for holes, were 0.5 eV too low on average. About a fifth of the library was added after this comparison: most of its magnets, ordered alloys and semimetals, every crystal of over 24 atoms, and those with Pr, Nd or a noble gas. Eleven electron barriers with those metals, seven of them Cr's, were then 0.77 eV off, or 0.43 without Cr on BN, which was 2.2 eV too low. Three more were stopped unfinished.", "properties": {"electron barrier": {"bar": "missed, with an error in a change of substrate of 0.63 eV, against a bar of 0.40 and 1.31 for predicting no change", "least_change_taken_as_resolved": "0.65 eV"}, "hole barrier": {"bar": "missed, with an error in a change of substrate of 0.80 eV, against a bar of 0.40 and 1.71 for predicting no change", "least_change_taken_as_resolved": "0.8 eV"}}, "failed": {"a barrier's change between two metals on one substrate": "an error of 0.44 eV, against a bar of 0.40 and 0.38 for predicting no change", "work of separation": "an error in a change of 1.04 J/m², against a bar of 0.45 and 0.54 for predicting no change"}}, "known_limit": "Against measurements of liquid metals on crystals with a gap, this method's works of separation did worse than predicting no change. They are those of ideal, clean faces, and can be many times the measured ones, above all on diamond, SiC and nitrides. Where our DFT code holds a lanthanide's 4f shell in the core, it uses pslibrary's PAW files with an added f projector. That projector was set by agreement with VASP, so a repeat in VASP isn't wholly independent.", "warnings": ["The 4f electrons of Sm are held in the core, as for a trivalent atom, by pslibrary's PAW files with an added f projector that was set by agreement with VASP.", "Nothing tests how far the two crystals would react in time, or whether this interface could be grown. Other faces, endings or oxygen contents can give very different values."], "caution": "Some of these results are doubtful; see the notes after them.", "substrate": {"formula": "RbSmS2", "space_group": "R-3m", "lattice_lengths_A": [4.138, 4.138, 22.897], "face": "(10-14)", "cells_in_the_ending": 1, "outer_planes_before_relaxing": "RbSmS, S at 0.4 Å", "on_the_relaxed_bare_face": "each element's outermost atom lies at a depth of 0.0 Å for Rb, 0.0 Å for S and 0.4 Å for Sm", "hse06_gap_eV": 3.09, "r2scan_rvv10_gap_without_spin_orbit_coupling_eV": 2.55, "spin_orbit_coupling_included": true, "bare_ionisation_energy_eV": 5.2, "bare_electron_affinity_eV": 2.11}, "film": {"formula": "TaO2", "space_group": "P4_2/mnm", "lattice_lengths_A": [4.948, 4.948, 2.853], "face": "(100)", "cells_in_the_ending": 1, "outer_planes_before_relaxing": "O, Ta at 1.1 Å, O at 2.1 Å, O at 2.5 Å", "on_the_relaxed_bare_face": "each element's outermost atom lies at a depth of 0.0 Å for O and 1.3 Å for Ta", "note": "The lattice lengths are the unstrained crystal's, and the bare levels the strained film's.", "bare_work_function_eV": 4.82}, "fit": "8 cells of TaO₂(100) on 3 of RbSmS₂(10-14), with [010] along [3-2-1-1], in 111.8 Å² and 192 atoms; the film is strained by +0.7% and −1.7% in the plane and +0.6% along its normal", "values": {"electron_barrier_eV": 0.22, "hole_barrier_eV": 2.87, "work_of_separation_J_per_m2": 0.81, "shortest_distance_across_A": 2.26, "interface_dipole_eV": 2.49}, "standard_errors": {"electron_barrier_eV": 0.2, "hole_barrier_eV": 0.2, "interface_dipole_eV": 0.2}, "definitions": {"electron_barrier_eV": "The substrate's conduction edge less the Fermi level.", "hole_barrier_eV": "The Fermi level less the substrate's valence edge.", "work_of_separation_J_per_m2": "The energy to part the interface into two relaxed slabs, with the film still strained.", "shortest_distance_across_A": "The shortest distance between an atom of the substrate and one of the film.", "interface_dipole_eV": "How far joining raises the film's levels against the substrate's, from where a common vacuum level puts them.", "standard_errors": "Rough allowances for tied endings, a field in a slab, charge in r²SCAN's bands or a semimetal's gap on the k-mesh. They aren't statistical, and leave out the method's own error."}, "search": ["the learned potential PET-MAD, with D3's dispersion, relaxed 32 placings, and has a work of separation of 0.74 J/m² for this one", "RbSmS₂ ends, before relaxing and in one cell of its face, in RbSmS, S at 0.4 Å", "TaO₂ ends, before relaxing and in one cell of its face, in O, Ta at 1.1 Å, O at 2.1 Å, O at 2.5 Å", "the potential has no spin, and was given Y in place of Sm"], "other_endings": [], "bonding": "shortest distance across 2.26 Å (O–Sm, the film's atom first); contacts within 1.17 times their covalent radii and 0.7 Å of both atoms' shortest: O–Sm 2.7 per nm² at 2.26–2.36 Å, Ta–S 4.5 per nm² at 2.61–2.90 Å, O–Rb 4.5 per nm² at 2.62–2.85 Å", "structure": {"cell_A": [[4.138, 9.005, 0.0], [-8.277, 9.005, 0.0], [0.0, 0.0, 43.2]], "symbols": "S Rb Sm S S Rb Sm S S Rb Sm S S Rb Sm S S Rb Sm S S Rb Sm S S Rb Sm S S Rb Sm S S Rb Sm S S Rb Sm S S Rb Sm S S Rb Sm S S Rb Sm S S Rb Sm S S Rb Sm S S Rb Sm S S Rb Sm S S Rb Sm S O Ta O O Ta O O Ta O O Ta O O Ta O O Ta O O Ta O O Ta O O Ta O O Ta O O Ta O O Ta O O Ta O O Ta O O Ta O O Ta O O Ta O O Ta O O Ta O O Ta O O Ta O O Ta O O Ta O O Ta O O Ta O O Ta O O Ta O O Ta O O Ta O O Ta O O Ta O O Ta O O Ta O O Ta O O Ta O O Ta O O Ta O O Ta O O Ta O O Ta O", "substrate_atoms": 72, "positions_from_the_learned_potential_A": [[-4.14, 11.27, 6.85], [-6.2, 8.54, 6.82], [-2.07, 12.98, 7.27], [-4.14, 5.89, 7.26], [-2.07, 13.09, 9.89], [-4.14, 10.41, 10.0], [-4.14, 14.99, 10.01], [-6.21, 7.82, 10.23], [-4.14, 14.9, 12.78], [-2.07, 12.3, 12.99], [-6.21, 7.8, 12.99], [-0.0, 9.71, 13.2], [-6.21, 7.79, 15.82], [-4.14, 14.21, 16.03], [-4.14, 9.7, 16.03], [-2.07, 11.61, 16.24], [-4.18, 9.67, 18.74], [-6.21, 7.04, 18.9], [-2.07, 11.53, 18.97], [-0.01, 13.43, 19.49], [-2.16, 11.12, 21.57], [-4.27, 8.8, 21.89], [-4.21, 12.89, 22.11], [-2.04, 13.84, 23.69], [0.0, 2.27, 6.85], [2.07, 8.54, 6.82], [-6.21, 12.98, 7.27], [-4.14, 14.89, 7.26], [-6.21, 13.09, 9.89], [0.0, 1.41, 10.0], [-0.0, 5.98, 10.01], [2.07, 7.82, 10.23], [0.0, 5.89, 12.78], [-6.21, 12.3, 12.99], [2.07, 7.8, 12.99], [-4.14, 9.71, 13.2], [2.07, 7.79, 15.82], [0.0, 5.2, 16.03], [0.0, 0.7, 16.03], [-6.21, 11.61, 16.24], [0.01, 0.67, 18.75], [2.07, 7.05, 19.06], [-6.24, 11.56, 18.97], [-4.14, 13.43, 19.4], [-6.3, 11.27, 21.67], [-4.23, 17.66, 21.92], [0.06, 4.07, 22.17], [2.16, 6.01, 22.73], [0.0, 11.27, 6.85], [-2.06, 8.54, 6.82], [-2.07, 3.98, 7.27], [0.0, 5.89, 7.26], [-2.07, 4.09, 9.89], [0.0, 10.41, 10.0], [-4.14, 5.98, 10.01], [-2.07, 7.82, 10.23], [-4.14, 5.89, 12.78], [-2.07, 3.3, 12.99], [-2.07, 7.8, 12.99], [-0.0, 0.71, 13.2], [-2.07, 7.79, 15.82], [-4.14, 5.2, 16.03], [0.0, 9.7, 16.03], [-2.07, 2.61, 16.24], [0.03, 9.68, 18.78], [-2.06, 7.1, 19.05], [-2.05, 2.57, 18.96], [0.0, 4.49, 19.37], [-1.88, 2.31, 21.59], [0.2, 8.82, 22.24], [0.01, 12.64, 22.17], [-2.37, 5.3, 23.53], [-1.59, 6.94, 36.38], [-0.47, 5.99, 35.12], [-0.21, 9.88, 34.42], [0.11, 7.2, 33.77], [-0.71, 8.83, 32.73], [1.05, 9.35, 31.75], [-1.29, 7.62, 31.3], [-0.44, 6.04, 30.25], [-0.1, 10.07, 29.25], [0.26, 7.28, 28.86], [-0.77, 8.81, 27.81], [0.95, 9.24, 26.63], [-1.35, 7.39, 26.66], [-0.5, 5.92, 25.23], [0.25, 11.13, 23.9], [0.47, 11.45, 36.38], [1.6, 10.49, 35.12], [-2.28, 5.38, 34.42], [-1.96, 2.69, 33.77], [-2.78, 4.33, 32.73], [-1.02, 4.84, 31.75], [0.78, 12.12, 31.3], [1.62, 10.54, 30.25], [-2.16, 5.63, 29.19], [-1.91, 2.82, 28.78], [-2.83, 4.43, 27.75], [-1.05, 4.77, 26.72], [0.78, 12.2, 26.27], [1.48, 10.59, 25.37], [-1.1, 7.64, 24.29], [-2.11, 12.57, 36.38], [-0.98, 11.62, 35.12], [-4.87, 6.5, 34.42], [-0.41, 12.82, 33.77], [-1.23, 14.46, 32.73], [-3.6, 5.97, 31.75], [-1.81, 13.25, 31.3], [-0.96, 11.67, 30.25], [-4.77, 6.75, 29.2], [-0.32, 12.93, 28.89], [-1.09, 14.46, 27.78], [-3.63, 5.94, 26.56], [-1.83, 13.09, 26.58], [-1.06, 11.65, 25.35], [-4.43, 7.54, 24.17], [-4.18, 8.07, 36.38], [-3.05, 7.12, 35.12], [-2.8, 11.0, 34.42], [-2.48, 8.32, 33.77], [-3.3, 9.96, 32.73], [-1.53, 10.47, 31.75], [-3.88, 8.74, 31.3], [-3.03, 7.16, 30.25], [-2.69, 11.23, 29.23], [-2.45, 8.47, 28.95], [-3.19, 9.93, 27.8], [-1.47, 10.39, 26.77], [-3.79, 8.68, 26.33], [-2.77, 7.21, 25.2], [-2.8, 10.99, 24.67], [-4.7, 13.7, 36.38], [-3.57, 12.75, 35.12], [-3.32, 16.63, 34.42], [-3.0, 13.95, 33.77], [-3.82, 15.59, 32.73], [-6.19, 7.09, 31.75], [-4.39, 14.37, 31.3], [-3.55, 12.79, 30.25], [-3.23, 16.85, 29.16], [-2.97, 14.1, 28.8], [-3.93, 15.58, 27.73], [-6.27, 6.92, 26.7], [-4.46, 14.37, 26.14], [-3.46, 12.66, 25.42], [-6.94, 8.69, 24.17], [-6.77, 9.2, 36.38], [-5.64, 8.24, 35.12], [-5.38, 12.13, 34.42], [-5.07, 9.45, 33.77], [-5.89, 11.08, 32.73], [-4.12, 11.6, 31.75], [-6.46, 9.87, 31.3], [-5.62, 8.29, 30.25], [-5.29, 12.33, 29.26], [-5.03, 9.58, 28.76], [-5.97, 11.21, 27.78], [-4.14, 11.57, 26.91], [-6.23, 9.96, 26.23], [-5.6, 8.24, 25.51], [-5.01, 12.65, 24.24], [0.99, 5.82, 36.38], [2.12, 4.87, 35.12], [2.38, 8.75, 34.42], [2.69, 6.07, 33.77], [1.87, 7.71, 32.73], [3.64, 8.22, 31.75], [1.3, 6.49, 31.3], [2.14, 4.91, 30.25], [2.48, 9.0, 29.16], [2.68, 6.1, 28.78], [1.93, 7.69, 27.73], [3.67, 8.23, 26.66], [1.31, 6.56, 26.15], [2.03, 4.99, 25.1], [2.74, 9.56, 24.28], [-1.08, 1.32, 36.38], [0.05, 0.36, 35.12], [0.31, 4.25, 34.42], [0.62, 1.57, 33.77], [-0.2, 3.21, 32.73], [1.57, 3.72, 31.75], [-0.77, 1.99, 31.3], [0.07, 0.41, 30.25], [0.39, 4.46, 29.21], [0.65, 1.66, 28.85], [-0.11, 3.24, 27.75], [1.6, 3.78, 26.66], [-0.91, 2.11, 26.25], [0.17, 0.56, 25.49], [0.34, 4.22, 24.35]], "relaxed_positions_A": [[-4.14, 11.27, 6.85], [-6.2, 8.54, 6.82], [-2.07, 12.98, 7.27], [-4.14, 5.89, 7.26], [-2.07, 13.09, 9.89], [-4.14, 10.41, 10.0], [-4.14, 14.99, 10.01], [-6.21, 7.82, 10.23], [-4.14, 14.9, 12.78], [-2.07, 12.3, 12.99], [-6.21, 7.8, 12.99], [0.0, 9.71, 13.2], [-6.21, 7.79, 15.82], [-4.14, 14.21, 16.03], [-4.14, 9.7, 16.03], [-2.07, 11.61, 16.24], [-4.18, 9.64, 18.8], [-6.24, 7.06, 19.0], [-2.07, 11.56, 19.04], [-0.01, 13.48, 19.55], [-2.15, 11.1, 21.68], [-4.23, 8.8, 21.98], [-4.17, 12.96, 22.27], [-2.0, 13.93, 23.84], [0.0, 2.27, 6.85], [2.07, 8.54, 6.82], [-6.21, 12.98, 7.27], [-4.14, 14.89, 7.26], [-6.21, 13.09, 9.89], [0.0, 1.41, 10.0], [-0.0, 5.98, 10.01], [2.07, 7.82, 10.23], [0.0, 5.89, 12.78], [-6.21, 12.3, 12.99], [2.07, 7.8, 12.99], [-4.14, 9.71, 13.2], [2.07, 7.79, 15.82], [0.0, 5.2, 16.03], [0.0, 0.7, 16.03], [-6.21, 11.61, 16.24], [0.01, 0.64, 18.82], [2.07, 7.09, 19.22], [-6.24, 11.58, 19.07], [-4.14, 13.49, 19.46], [-6.29, 11.25, 21.82], [-4.24, 17.71, 22.23], [0.02, 4.1, 22.36], [2.12, 6.09, 22.87], [0.0, 11.27, 6.85], [-2.06, 8.54, 6.82], [-2.07, 3.98, 7.27], [0.0, 5.89, 7.26], [-2.07, 4.09, 9.89], [0.0, 10.41, 10.0], [-4.14, 5.98, 10.01], [-2.07, 7.82, 10.23], [-4.14, 5.89, 12.78], [-2.07, 3.3, 12.99], [-2.07, 7.8, 12.99], [0.0, 0.71, 13.2], [-2.07, 7.79, 15.82], [-4.14, 5.2, 16.03], [0.0, 9.7, 16.03], [-2.07, 2.61, 16.24], [0.02, 9.66, 18.83], [-2.05, 7.11, 19.07], [-2.05, 2.59, 19.05], [0.0, 4.54, 19.45], [-1.89, 2.27, 21.7], [0.16, 8.82, 22.4], [-0.0, 12.7, 22.33], [-2.35, 5.2, 23.84], [-1.58, 7.02, 36.57], [-0.45, 6.07, 35.31], [-0.19, 9.95, 34.61], [0.13, 7.27, 33.96], [-0.69, 8.91, 32.92], [1.07, 9.42, 31.95], [-1.27, 7.7, 31.5], [-0.42, 6.11, 30.44], [-0.07, 10.14, 29.42], [0.26, 7.34, 29.02], [-0.77, 8.9, 28.02], [0.96, 9.3, 26.8], [-1.32, 7.47, 26.8], [-0.46, 5.96, 25.45], [0.19, 11.12, 24.08], [0.49, 11.52, 36.57], [1.62, 10.57, 35.31], [-2.26, 5.45, 34.61], [-1.94, 2.77, 33.96], [-2.76, 4.41, 32.92], [-1.0, 4.92, 31.95], [0.8, 12.2, 31.5], [1.64, 10.62, 30.44], [-2.15, 5.72, 29.36], [-1.91, 2.91, 28.99], [-2.82, 4.49, 27.95], [-1.04, 4.87, 26.93], [0.71, 12.25, 26.45], [1.44, 10.66, 25.57], [-1.11, 7.59, 24.41], [-2.09, 12.65, 36.57], [-0.96, 11.7, 35.31], [-4.85, 6.58, 34.61], [-0.39, 12.9, 33.96], [-1.21, 14.54, 32.92], [-3.58, 6.05, 31.95], [-1.79, 13.32, 31.5], [-0.94, 11.74, 30.44], [-4.78, 6.8, 29.41], [-0.32, 12.97, 29.05], [-1.08, 14.53, 27.98], [-3.62, 5.99, 26.71], [-1.84, 13.17, 26.75], [-1.13, 11.74, 25.51], [-4.36, 7.62, 24.31], [-4.16, 8.15, 36.57], [-3.03, 7.19, 35.31], [-2.78, 11.08, 34.61], [-2.46, 8.4, 33.96], [-3.28, 10.04, 32.92], [-1.51, 10.55, 31.95], [-3.86, 8.82, 31.5], [-3.01, 7.24, 30.44], [-2.66, 11.3, 29.4], [-2.48, 8.52, 29.1], [-3.21, 10.02, 28.0], [-1.47, 10.41, 26.87], [-3.77, 8.73, 26.48], [-2.75, 7.25, 25.42], [-2.85, 11.1, 24.77], [-4.68, 13.77, 36.57], [-3.55, 12.82, 35.31], [-3.3, 16.71, 34.61], [-2.98, 14.03, 33.96], [-3.8, 15.66, 32.92], [-6.17, 7.17, 31.95], [-4.37, 14.45, 31.5], [-3.53, 12.87, 30.44], [-3.2, 16.93, 29.35], [-2.98, 14.15, 28.98], [-3.9, 15.69, 27.94], [-6.23, 7.0, 26.83], [-4.4, 14.53, 26.27], [-3.5, 12.76, 25.63], [-7.01, 8.77, 24.51], [-6.75, 9.27, 36.57], [-5.62, 8.32, 35.31], [-5.36, 12.21, 34.61], [-5.05, 9.52, 33.96], [-5.87, 11.16, 32.92], [-4.1, 11.67, 31.95], [-6.44, 9.95, 31.5], [-5.6, 8.37, 30.44], [-5.28, 12.4, 29.46], [-5.0, 9.64, 28.97], [-5.99, 11.28, 27.97], [-4.12, 11.66, 27.08], [-6.11, 9.94, 26.47], [-5.56, 8.27, 25.62], [-5.02, 12.77, 24.39], [1.01, 5.89, 36.57], [2.14, 4.94, 35.31], [2.39, 8.83, 34.61], [2.71, 6.15, 33.96], [1.89, 7.78, 32.92], [3.66, 8.3, 31.95], [1.32, 6.57, 31.5], [2.16, 4.99, 30.44], [2.5, 9.08, 29.36], [2.7, 6.17, 28.96], [1.97, 7.77, 27.95], [3.75, 8.45, 26.91], [1.33, 6.67, 26.31], [2.08, 5.08, 25.33], [2.86, 9.83, 24.53], [-1.06, 1.39, 36.57], [0.07, 0.44, 35.31], [0.33, 4.33, 34.61], [0.64, 1.64, 33.96], [-0.18, 3.28, 32.92], [1.59, 3.79, 31.95], [-0.75, 2.07, 31.5], [0.09, 0.49, 30.44], [0.41, 4.54, 29.42], [0.65, 1.75, 29.1], [-0.06, 3.29, 27.93], [1.68, 3.91, 26.85], [-1.06, 2.26, 26.5], [0.21, 0.87, 25.89], [0.43, 4.26, 24.58]], "largest_force_eV_per_A": 0.143}, "notes_on_the_results": {"warnings": ["The Fermi level has reached r²SCAN's own conduction band, whose carriers hold it back, so the barriers are less sure. The edges are read just behind the relaxed atoms.", "The joined cell has rearranged, moving an atom of S in RbSmS₂ by 2.1 Å and an atom of O in TaO₂ by 2.2 Å, and another search could end elsewhere."]}, "run_times": ["structure search with the learned potential PET-MAD and D3 (192 atoms): 479 s on 16 vCPUs (AMD EPYC).", "r²SCAN+rVV10 potentials and edges of a bulk crystal in our DFT code (4 atoms): 11 s on 16 vCPUs (AMD EPYC).", "HSE06 band edges of a bulk crystal in our DFT code (4 atoms): 29 s on 16 vCPUs (AMD EPYC).", "r²SCAN+rVV10 relaxation of a slab in our DFT code, 3 runs (72 to 192 atoms): 168 to 1,764 s each on 16 vCPUs (Intel Xeon).", "r²SCAN+rVV10 single point of a slab in our DFT code (192 atoms): 463 s on 60 vCPUs (Intel Xeon).", "r²SCAN+rVV10 single point of a slab in our DFT code, 2 runs (72 to 120 atoms): 219 to 258 s each on 16 vCPUs (Intel Xeon)."]}